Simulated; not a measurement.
{"formula": "Zr2Ti3Ru", "space_group": "R-3m", "property": "orbital make-up of the electronic states", "method": {"name": "r²SCAN, with Löwdin's projections of the states", "program": "our DFT code", "known_error": "In our tests on 61 crystals, our DFT code and VASP agreed within 0.05 eV on a centre and 1 point on a share nine times in ten, but another choice of orbitals often changes a share by 10 to 60% of itself, and typically moves a centre by 0.1 eV, or by 0.3 for an early metal's d and 0.7 for a metal's p."}, "notes": ["Our DFT code projects the states on free atoms' orbitals, made orthogonal by Löwdin's method, and our own script averages over energy, so counts and shares are approximate.", "A shell's centre is the mean energy of the middle 80% of its filled states, over all its element's atoms, and its marks are the means around their 10% and 90% points. Its count includes its share of the bonds, so a formally empty shell has one too.", "Energies are from the Fermi level, and states are counted down to −12 eV, or −17 for Zr 4d and Ti 3d. A shell may have gaps between its marks, so its centre is a mean and needn't be a level. Weight in a distant band can pull a mark far out, and the centre too.", "Densities of states are of both spins, and are converged to about 5%, except beside narrow peaks and in dips. Those at the Fermi level are averaged over about 0.1 eV, so beside a steep edge they take in its tail.", "The rest of the states lies in shells that aren't named, such as most elements' outer s, or in no orbital, as between the atoms. Most metals' empty p shells aren't projected on, so their neighbours' counts and shares take in part of that weight."], "values": {"filled_shells": {"Zr 4d": {"electrons_per_atom": 3.2, "centre_eV": -1.24, "lower_mark_eV": -3.1, "upper_mark_eV": -0.3}, "Ti 3d": {"electrons_per_atom": 2.9, "centre_eV": -1.34, "lower_mark_eV": -3.2, "upper_mark_eV": -0.2}, "Ru 4d": {"electrons_per_atom": 7.4, "centre_eV": -2.58, "lower_mark_eV": -3.5, "upper_mark_eV": -1.5}}, "states_at_the_fermi_level_per_eV_per_atom": 1.08, "mean_states_per_eV_per_atom_in_ranges_from_the_fermi_level": {"−1.5 to 0 eV": 1.29, "−0.3 to 0 eV": 1.14, "0 to 0.3 eV": 0.96, "0 to 1.5 eV": 0.88}, "shares_at_the_fermi_level_percent": {"Ti 3d": 52, "Zr 4d": 30, "Ru 4d": 2, "the rest": 16}, "states_at_the_fermi_level_per_eV_per_atom_of_its_element": {"Zr 4d": 0.98, "Ti 3d": 1.12, "Ru 4d": 0.1}}, "structure": {"cell": {"a": 5.656, "c": 11.835}, "sites": [["Zr", "6c", 0, 0, 0.376], ["Ti", "9d", 0.5, 0, 0.5], ["Ru", "3a", 0, 0, 0]], "relaxed_in": "r²SCAN", "starting_structure": "a guess, made by putting other elements into another crystal's structure, and relaxing or resizing it with learned potentials"}, "ground_state": {"method": "r²SCAN", "program": "our DFT code", "energy_above_hull_meV_per_atom": 0, "magnetic_order": "none"}, "notes_on_the_results": {"notes": ["Within 1.5 eV of the Fermi level the density of states, per eV and atom and averaged over about 0.1 eV, is highest (1.80) at −0.60 eV. It stays above half of that from −1.03 to +0.53 eV. Within 1.5 eV of the Fermi level it is lowest (0.46) at +0.80 eV."]}, "run_times": {"this_property": ["Our DFT code, r²SCAN single point with density of states (6 atoms, 8×8×8 k-mesh, 15×15×15 k-mesh for the density of states): 13 s on 16 vCPUs (AMD EPYC)."]}}